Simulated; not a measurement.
{"formula": "MgTi6S12", "space_group": "C2/m", "property": "Bader charges", "method": {"name": "r²SCAN, with Bader's analysis of the density", "program": "our DFT code", "known_error": "In our tests on over 100 crystals, our DFT code's and VASP's mean charges of an element differed by 0.01 e in the median, and by about 0.3 e at most, in perchlorates, where our DFT code's match a calculation with all the electrons."}, "notes": ["Sites are numbered by element in the order of the structure's list, and are given only where an element's atoms differ by 0.05 e or more.", "A Bader charge is not an oxidation state: in a salt it's usually smaller, and in an alloy it also counts how the atoms share the space.", "Our own script averages the atoms' charges, and gives any maximum of the density on a bond between two like atoms of a non-metal or metalloid to those atoms.", "Electrons between the atoms, as in an electride, count as an atom's unless the density has a maximum there."], "structure": {"cell": {"a": 13.543, "b": 10.262, "c": 5.936, "beta": 115.66}, "sites": [["Mg", "2a", 0, 0, 0], ["Ti", "4i", 0.2623, 0, 0.2565], ["Ti", "8j", 0.2476, 0.3336, 0.2562], ["S", "4i", 0.1351, 0, 0.4646], ["S", "4i", 0.3687, 0, 0.0264], ["S", "8j", 0.1309, 0.3307, 0.4663], ["S", "8j", 0.1359, 0.1651, 0.9693]], "relaxed_in": "r²SCAN", "starting_structure": "a guess, made by putting other elements into another crystal's structure, and relaxing or resizing it with learned potentials"}, "values": {"mean_charges_e": {"Mg": 1.71, "Ti": 1.82, "S": -1.05}, "charges_of_unlike_sites_e": {"S1": -1.14, "S2": -0.96, "S3": -0.96, "S4": -1.14}, "mean_basin_volumes_Å3": {"Mg": 5.7, "Ti": 8.9, "S": 26.1}}, "ground_state": {"method": "r²SCAN", "program": "our DFT code", "energy_above_hull_meV_per_atom": 1, "magnetic_order": "none"}, "notes_on_the_results": {"notes": ["The remaining notes are on the crystal's structure and ground state.", "The ground state's Fermi level lies about 0.4 eV above a gap of about 0.4 eV, with 2 electrons between them for every 19 atoms."]}, "run_times": {"this_property": ["Our DFT code, r²SCAN single point with Bader charges (19 atoms, 576 k-points): 32 s on 16 vCPUs (AMD EPYC)."]}}